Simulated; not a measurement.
{"material": "I4/mmm MoSi₂(001) on Pmn2₁ Cu₂HgSiS₄(110)", "family": "metals on semiconductors and insulators", "design": {"substrate": "Cu2HgSiS4", "film": "MoSi2", "fit": 1}, "method": "One abrupt interface between two stoichiometric slabs in vacuum, at 0 K, with the film strained to the substrate. Each crystal was relaxed beforehand in r²SCAN+rVV10 in VASP. The learned potential PET-MAD ranked its faces and endings, and with D3 chose the arrangement, and but for a ferromagnet set the film's thinning and inner displacements and each slab's far face, which DFT holds as they are. r²SCAN+rVV10 in our DFT code (PAW, 480 eV, dipole correction) relaxed up to 6 Å on each side of the interface, and the same atoms of each slab alone, for up to three pairs of endings. The values are those of the pair with the highest work of separation less what its two cuts cost in the potential. Band edges are those of the unstrained bulk crystals in HSE06, plus any spin–orbit shift from r²SCAN in VASP, lined up by the atoms' potentials in each slab's middle, and followed to the interface along any field there.", "check_against_measurements": {"summary": "The barriers were compared with published measurements on 249 pairs, whatever face was measured and with a pair's two barriers related by its measured gap, and were 0.45 eV off for electrons and 0.53 for holes (root mean square), with the largest misses on wide gaps. Their differences between two substrates under one metal beat predicting none, though for electrons only narrowly without the gaps of over 5 eV, but those between two metals on one substrate didn't: they were 0.44 eV off against 0.38, though 70% of those measured at 0.2 eV or more had the right sign. The works were compared with those of 62 pairs, mostly from liquid drops on ceramics or glass and then raised by 28% (the median by which the solid metals' calculated surface energies exceed their liquids' measured surface tensions), and were 0.76 J/m² too high on average, most of all on nitrides, SiC and diamond, and their differences were worse than predicting none (1.04 against 0.54 J/m²). The dipole is unchecked. Where two metals' barriers were calculated to differ by 0.65 eV or more, the measured difference was typically a third of that, so a ranking of metals is the calculation's, and may not hold in real contacts. The 25 electron barriers that were calculated at 0.6 eV or less, with 1.5 eV or more for holes, were 0.5 eV too low on average. About a fifth of the library was added after this comparison: most of its magnets, ordered alloys and semimetals, every crystal of over 24 atoms, and those with Pr, Nd or a noble gas. Eleven electron barriers with those metals, seven of them Cr's, were then 0.77 eV off, or 0.43 without Cr on BN, which was 2.2 eV too low. Three more were stopped unfinished.", "properties": {"electron barrier": {"bar": "missed, with an error in a change of substrate of 0.63 eV, against a bar of 0.40 and 1.31 for predicting no change", "least_change_taken_as_resolved": "0.65 eV"}, "hole barrier": {"bar": "missed, with an error in a change of substrate of 0.80 eV, against a bar of 0.40 and 1.71 for predicting no change", "least_change_taken_as_resolved": "0.8 eV"}}, "failed": {"a barrier's change between two metals on one substrate": "an error of 0.44 eV, against a bar of 0.40 and 0.38 for predicting no change", "work of separation": "an error in a change of 1.04 J/m², against a bar of 0.45 and 0.54 for predicting no change"}}, "known_limit": "Against measurements of liquid metals on crystals with a gap, this method's works of separation did worse than predicting no change. They are those of ideal, clean faces, and can be many times the measured ones, above all on diamond, SiC and nitrides.", "warnings": ["Nothing tests whether the two crystals would react, or whether this interface could be grown. Other faces, endings or oxygen contents can give very different values."], "substrate": {"formula": "Cu2HgSiS4", "space_group": "Pmn2_1", "lattice_lengths_A": [7.58, 6.42, 6.249], "face": "(110)", "cells_in_the_ending": 1, "outer_planes_before_relaxing": "HgS, CuS at 0.4 Å, CuS at 1.2 Å, SiS at 1.7 Å", "hse06_gap_eV": 1.64, "spin_orbit_coupling_included": true, "bare_ionisation_energy_eV": 5.7, "bare_electron_affinity_eV": 4.06}, "film": {"formula": "MoSi2", "space_group": "I4/mmm", "lattice_lengths_A": [3.198, 3.198, 7.817], "face": "(001)", "cells_in_the_ending": 1, "outer_planes_before_relaxing": "Si, Mo at 1.3 Å, Si at 2.6 Å", "bare_work_function_eV": 4.6}, "fit": "6 cells of MoSi₂(001) on 1 of Cu₂HgSiS₄(110), with [100] along [001], in 62.1 Å² and 134 atoms; the film is strained by +3.5% and −2.3% in the plane and +0.2% along its normal", "values": {"electron_barrier_eV": 0.43, "hole_barrier_eV": 1.21, "work_of_separation_J_per_m2": 1.09, "shortest_distance_across_A": 2.23, "interface_dipole_eV": 0.11}, "standard_errors": {}, "definitions": {"electron_barrier_eV": "The substrate's conduction edge less the Fermi level.", "hole_barrier_eV": "The Fermi level less the substrate's valence edge.", "work_of_separation_J_per_m2": "The energy to part the interface into two relaxed slabs, with the film still strained.", "shortest_distance_across_A": "The shortest distance between an atom of the substrate and one of the film.", "interface_dipole_eV": "How far joining raises the film's levels against the substrate's, from where a common vacuum level puts them."}, "search": ["the learned potential PET-MAD, with D3's dispersion, relaxed 32 placings, and has a work of separation of 1.08 J/m² for this one", "Cu₂HgSiS₄ ends, before relaxing and in one cell of its face, in HgS, CuS at 0.4 Å, CuS at 1.2 Å, SiS at 1.7 Å", "MoSi₂ ends, before relaxing and in one cell of its face, in Si, Mo at 1.3 Å, Si at 2.6 Å"], "other_endings": [], "bonding": "shortest distance across 2.23 Å (Si–S, the film's atom first); contacts within 1.17 times their covalent radii and 0.7 Å of both atoms' shortest: Si–S 3.2 per nm² at 2.23–2.35 Å, Si–Cu 3.2 per nm² at 2.26–2.32 Å, Si–Hg 1.6 per nm² at 2.43 Å", "structure": {"cell_A": [[6.249, 0.0, 0.0], [0.0, 9.933, 0.0], [0.0, 0.0, 50.4]], "symbols": "Hg S Cu S Cu S Si S S Si S Cu S Cu S Hg Hg S Cu S Cu S Si S S Si S Cu S Cu S Hg Hg S Cu S Cu S Si S S Si S Cu S Cu S Hg Hg S Cu S Cu S Si S S Si S Cu S Cu S Hg Hg S Cu S Cu S Si S S Si S Cu S Cu S Hg Si Mo Si Si Mo Si Si Mo Si Si Mo Si Si Mo Si Si Mo Si Si Mo Si Si Mo Si Si Mo Si Si Mo Si Si Mo Si Si Mo Si Si Mo Si Si Mo Si Si Mo Si Si Mo Si Si Mo Si Si Mo Si", "substrate_atoms": 80, "positions_from_the_learned_potential_A": [[0.29, 6.78, 8.02], [2.65, 6.35, 7.5], [3.24, 8.27, 8.49], [5.32, 8.93, 8.0], [0.27, 3.07, 9.29], [2.36, 3.08, 8.61], [3.09, 4.98, 9.1], [5.25, 4.91, 9.19], [2.05, 9.69, 9.7], [6.17, 9.51, 9.87], [5.31, 1.48, 10.24], [3.02, 1.75, 10.31], [2.29, 5.67, 10.99], [0.01, 5.9, 11.01], [5.7, 8.1, 11.43], [3.15, 8.06, 11.45], [0.06, 2.35, 12.46], [2.58, 2.3, 12.47], [3.13, 4.49, 12.76], [5.4, 4.72, 12.83], [0.01, 8.82, 13.51], [2.28, 8.92, 13.73], [3.1, 0.94, 14.04], [5.23, 0.81, 14.19], [2.11, 5.47, 14.56], [6.22, 5.34, 14.71], [5.4, 7.29, 15.02], [3.13, 7.4, 15.23], [2.28, 1.57, 15.91], [0.01, 1.8, 15.98], [5.7, 4.0, 16.3], [3.17, 3.95, 16.35], [0.04, 8.12, 17.3], [2.58, 8.07, 17.35], [3.13, 0.34, 17.66], [5.4, 0.57, 17.73], [0.01, 4.67, 18.41], [2.28, 4.77, 18.63], [3.1, 6.73, 18.94], [5.23, 6.6, 19.09], [2.11, 1.32, 19.46], [6.22, 1.19, 19.61], [5.4, 3.14, 19.91], [3.13, 3.25, 20.13], [2.28, 7.35, 20.81], [0.01, 7.58, 20.88], [5.7, 9.78, 21.19], [3.17, 9.74, 21.25], [0.04, 3.97, 22.2], [2.58, 3.92, 22.25], [3.13, 6.12, 22.56], [5.4, 6.35, 22.63], [0.01, 0.52, 23.31], [2.28, 0.63, 23.53], [3.1, 2.58, 23.84], [5.23, 2.45, 23.99], [2.11, 7.11, 24.35], [6.22, 6.98, 24.5], [5.4, 8.93, 24.81], [3.13, 9.03, 25.03], [2.28, 3.2, 25.71], [0.01, 3.43, 25.78], [5.74, 5.65, 26.15], [3.22, 5.55, 26.06], [6.25, 9.9, 27.06], [2.56, 9.7, 27.17], [3.05, 1.94, 27.58], [5.29, 2.36, 27.52], [0.03, 6.19, 28.42], [2.33, 6.36, 28.38], [3.15, 8.27, 28.67], [5.27, 8.2, 28.76], [1.96, 3.4, 28.93], [6.17, 3.06, 29.35], [5.38, 4.88, 30.16], [3.04, 5.04, 30.21], [2.29, 8.86, 30.53], [0.03, 9.08, 30.56], [5.72, 1.39, 30.61], [2.93, 1.61, 30.45], [5.78, 1.74, 42.9], [4.21, 3.4, 41.66], [5.77, 1.75, 40.41], [1.09, 0.09, 39.11], [5.77, 1.75, 37.84], [4.2, 3.42, 36.55], [5.78, 1.76, 35.29], [4.22, 3.42, 34.0], [5.78, 1.76, 32.79], [5.78, 8.37, 42.9], [4.21, 0.09, 41.66], [5.77, 8.37, 40.41], [1.09, 6.72, 39.11], [5.77, 8.37, 37.84], [4.22, 0.09, 36.55], [5.77, 8.35, 35.23], [4.21, 0.09, 34.04], [5.71, 8.38, 32.68], [5.78, 5.05, 42.9], [4.21, 6.71, 41.66], [5.77, 5.06, 40.41], [1.09, 3.4, 39.11], [5.77, 5.06, 37.84], [4.21, 6.71, 36.54], [5.78, 5.06, 35.25], [4.22, 6.7, 33.96], [5.78, 5.02, 32.71], [2.65, 1.74, 42.9], [1.09, 3.4, 41.66], [2.65, 1.75, 40.41], [4.21, 0.09, 39.11], [2.65, 1.75, 37.84], [1.09, 3.42, 36.55], [2.65, 1.75, 35.29], [1.08, 3.41, 33.99], [2.65, 1.76, 32.83], [2.65, 8.37, 42.9], [1.09, 0.09, 41.66], [2.65, 8.37, 40.41], [4.21, 6.72, 39.11], [2.65, 8.37, 37.84], [1.08, 0.09, 36.55], [2.65, 8.35, 35.27], [1.09, 0.08, 34.02], [2.7, 8.35, 32.75], [2.65, 5.05, 42.9], [1.09, 6.71, 41.66], [2.65, 5.06, 40.41], [4.21, 3.4, 39.11], [2.65, 5.06, 37.84], [1.09, 6.71, 36.54], [2.64, 5.07, 35.19], [1.08, 6.71, 33.96], [2.64, 5.06, 32.52]], "relaxed_positions_A": [[0.29, 6.78, 8.02], [2.65, 6.35, 7.5], [3.24, 8.27, 8.49], [5.32, 8.93, 8.0], [0.27, 3.07, 9.29], [2.36, 3.08, 8.61], [3.09, 4.98, 9.1], [5.25, 4.91, 9.19], [2.05, 9.69, 9.7], [6.17, 9.51, 9.87], [5.31, 1.48, 10.24], [3.02, 1.75, 10.31], [2.29, 5.67, 10.99], [0.01, 5.9, 11.01], [5.7, 8.1, 11.43], [3.15, 8.06, 11.45], [0.06, 2.35, 12.46], [2.58, 2.3, 12.47], [3.13, 4.49, 12.76], [5.4, 4.72, 12.83], [0.01, 8.82, 13.51], [2.28, 8.92, 13.73], [3.1, 0.94, 14.04], [5.23, 0.81, 14.19], [2.11, 5.47, 14.56], [6.22, 5.34, 14.71], [5.4, 7.29, 15.02], [3.13, 7.4, 15.23], [2.28, 1.57, 15.91], [0.01, 1.8, 15.98], [5.7, 4.0, 16.3], [3.17, 3.95, 16.35], [0.04, 8.12, 17.3], [2.58, 8.07, 17.35], [3.13, 0.34, 17.66], [5.4, 0.57, 17.73], [0.01, 4.67, 18.41], [2.28, 4.77, 18.63], [3.1, 6.73, 18.94], [5.23, 6.6, 19.09], [2.11, 1.32, 19.46], [6.22, 1.19, 19.61], [5.4, 3.14, 19.91], [3.13, 3.25, 20.13], [2.28, 7.35, 20.81], [0.01, 7.58, 20.88], [5.7, 9.78, 21.19], [3.17, 9.74, 21.25], [0.04, 3.97, 22.2], [2.58, 3.92, 22.25], [3.13, 6.12, 22.56], [5.4, 6.35, 22.63], [0.01, 0.52, 23.31], [2.28, 0.63, 23.53], [3.1, 2.58, 23.84], [5.23, 2.45, 23.99], [2.11, 7.11, 24.35], [6.22, 6.98, 24.5], [5.4, 8.93, 24.81], [3.13, 9.03, 25.03], [2.28, 3.2, 25.71], [0.01, 3.43, 25.78], [5.72, 5.64, 26.13], [3.18, 5.57, 26.13], [6.24, 9.92, 27.06], [2.54, 9.71, 27.15], [3.06, 1.94, 27.59], [5.3, 2.35, 27.53], [0.0, 6.21, 28.36], [2.31, 6.35, 28.41], [3.11, 8.29, 28.68], [5.24, 8.21, 28.73], [1.96, 3.4, 28.93], [6.18, 3.06, 29.37], [5.38, 4.9, 30.1], [3.05, 4.96, 30.28], [2.24, 8.83, 30.54], [-0.02, 8.98, 30.57], [5.79, 1.37, 30.64], [2.97, 1.56, 30.44], [5.79, 1.77, 42.96], [4.22, 3.42, 41.72], [5.78, 1.77, 40.47], [1.1, 0.12, 39.17], [5.78, 1.77, 37.9], [4.22, 3.44, 36.6], [5.78, 1.78, 35.33], [4.23, 3.44, 34.03], [5.8, 1.76, 32.84], [5.79, 8.39, 42.96], [4.22, 0.11, 41.72], [5.78, 8.39, 40.47], [1.1, 6.74, 39.17], [5.78, 8.39, 37.9], [4.22, 0.11, 36.61], [5.78, 8.38, 35.25], [4.22, 0.13, 34.06], [5.73, 8.39, 32.7], [5.79, 5.08, 42.96], [4.22, 6.73, 41.72], [5.78, 5.08, 40.47], [1.1, 3.43, 39.17], [5.78, 5.08, 37.9], [4.22, 6.73, 36.59], [5.79, 5.09, 35.29], [4.22, 6.73, 34.0], [5.79, 5.07, 32.75], [2.66, 1.77, 42.96], [1.1, 3.42, 41.72], [2.66, 1.77, 40.47], [4.22, 0.12, 39.17], [2.66, 1.77, 37.9], [1.1, 3.43, 36.6], [2.66, 1.78, 35.31], [1.09, 3.43, 34.02], [2.66, 1.82, 32.84], [2.66, 8.39, 42.96], [1.1, 0.11, 41.72], [2.66, 8.39, 40.47], [4.22, 6.74, 39.17], [2.66, 8.39, 37.9], [1.1, 0.11, 36.6], [2.66, 8.36, 35.31], [1.11, 0.11, 34.06], [2.68, 8.36, 32.8], [2.66, 5.08, 42.96], [1.1, 6.73, 41.72], [2.66, 5.08, 40.47], [4.22, 3.43, 39.17], [2.66, 5.08, 37.9], [1.1, 6.73, 36.59], [2.66, 5.09, 35.23], [1.1, 6.73, 33.99], [2.62, 5.07, 32.55]], "largest_force_eV_per_A": 0.034}, "run_times": ["structure search with the learned potential PET-MAD and D3 (134 atoms): 305 s on 16 vCPUs (AMD EPYC).", "r²SCAN+rVV10 potentials and edges of a bulk crystal in our DFT code (16 atoms): 8 s on 16 vCPUs (AMD EPYC).", "HSE06 band edges of a bulk crystal in our DFT code (16 atoms): 9 s on 16 vCPUs (AMD EPYC).", "r²SCAN+rVV10 relaxation of a slab in our DFT code, 3 runs (54 to 134 atoms): 56 to 362 s each on 16 vCPUs (AMD EPYC, Intel Xeon).", "r²SCAN+rVV10 single point of a slab in our DFT code, 3 runs (54 to 134 atoms): 26 to 351 s each on 16 vCPUs (AMD EPYC)."]}